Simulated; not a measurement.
{"reaction": "SiH2Cl2 + Al(CH3)3 → SiH2ClCH3 + Al(CH3)2Cl", "what": "Exchange of ligands in the gas: Cl on Si changes places with CH3 on the Al of Al(CH3)3.", "about": "One reaction of two uncharged molecules in the gas. The first is a precursor for atomic layer or chemical vapour deposition, a fragment of one or the product of its earlier exchanges, and the other a co-reactant, etchant, by-product or radical that it may meet. Such reactions run where doses overlap, and are only analogues of those on a surface. The reaction was listed by rule, so the same pair may react faster in another way, and its molecules may never have been made. Each is taken as a monomer, though some, such as BH3 and many of Al's, dimerise. Formulas show which atoms are joined, and no multiple bonds.", "method": {"program": "PySCF 2.15.1, in Gaussian basis sets with density fitting. Elements beyond Kr have scalar-relativistic core potentials, and lighter ones no relativity.", "search": "The learned potential OrbMol-v2 searched each molecule's shapes, conformers and spins. It sought the path from random guesses with the bonds half made, and by drawing the free molecules together, and followed each saddle down on both sides. Isomers of one complex are taken to interconvert freely.", "structures": "The lowest few forms of each molecule and the lowest path's saddles were relaxed in ωB97X-D3(BJ), in def2-TZVP with def2-SVP on C and H. So were that path's intermediates, and the reactants' complex and the deepest one where the potential binds them by over 34 kJ/mol, in one whole spin. That functional also gave the harmonic vibrations (by finite differences), the dipoles, the Mayer bond orders and the Hirshfeld charges, whose free atoms are spherical, spin-restricted Hartree–Fock ones.", "energies": "Single points on those structures in def2-TZVPD, with no counterpoise correction. ωB97M-V is the main method, and each molecule has the spin that is lowest in it. Open shells are unrestricted, and so is a singlet saddle, pair's complex or molecule with a partly filled d shell, where ωB97X-D3(BJ) finds that lower. Those states were tested for stability only in that functional, from which the others start. The d⁰ molecules of Cr, Ru and Os were tested too, unless a doubt says otherwise, but are taken as open shells only where all four functionals prefer that by 8 kJ/mol or more, since exact exchange favours it. Other singlet molecules are restricted and untested. r²SCAN has no exact exchange, and usually puts barriers too low. Spin–orbit coupling is left out, but for the levels of free O, OH and halogen atoms, which are from separate first-order PBE0 runs in our DFT code.", "CCSD(T)": "On restricted Hartree–Fock orbitals with a frozen core, in def2-TZVPP, plus MP2's change on going to def2-QZVPP. It isn't extrapolated to a complete basis. Transition metals' outer s and p shells, and the d shells of Ga to Br and In to I, are correlated in these valence bases with no counterpoise correction, which overbinds their saddles and complexes (by up to 26 kJ/mol, or 39%, in a few tests in MP2).", "thermal_terms": "Ideal gases at 1 bar, of rigid rotors with unscaled harmonic vibrations, each in one conformer. The entropy of modes under about 100 cm⁻¹ is damped by Grimme's formula. All the methods share these terms.", "rates": "Transition-state theory from the free reactants over each saddle, with Eckart's tunnelling. That is in series with their meeting, as hard spheres 5 Å across, and with the products' parting, by detailed balance with such a meeting (or for a single product, with its falling apart at kT/h). They're forward rates, in the limit of high pressure, with any complex in a steady state. An error of 10 kJ/mol changes one eightfold at 300 °C. The shared entropies' error can be tenfold too, and isn't in the spread."}, "known_errors": ["Against measurements on small molecules, ωB97M-V missed three of our five marks. Its reaction enthalpies are off by 7 kJ/mol on average (8%) in 27 cases with no transition metal, which passed, and by 20 (24%) in 14 with one, which missed. Its 16 rates of abstraction are off threefold on average, which passed. Its 12 other rates are off twentyfold, and their changes between like cases by 106%, which missed. The worst are its only two of transition metals: Ti(NMe2)4 with NH3 is ten million times too slow, for no known reason, and Fe(CO)4 with H2, which changes spin, 20,000 times too fast. Its 20 activation energies are off by 7 kJ/mol (42%), which missed. In that order CCSD(T), which lacks that Ti case, is off by 6%, 16%, elevenfold, eightfold and 21%. Four more cases have no calculated rate. Nearly all the rates are of silanes and germanes, and none is of Mo, W, Ru, Rh or Ir, nor of an exchange between centres, a silylation, an addition to an oxo or a transfer of O.", "In 47 random cases with a rate, most of them small, a separate search from other random starts gave one over ten times higher in 1 (2%), by 300,000 times, and over ten times lower in 2.", "DFT refines only the potential's lowest saddle for a stage, unless that fails. "], "molecules": {"SiH2Cl2": {"spin": "singlet", "reacting_bonds": ["Si–Cl 2.04 Å, order 1.18"], "charges_e": ["Si +0.35"], "dipole_D": 1.23, "symmetry_number": 2}, "Al(CH3)3": {"spin": "singlet", "reacting_bonds": ["Al–C 1.96 Å, order 1.05"], "dipole_D": 0.01, "symmetry_number": 6}, "SiH2ClCH3": {"spin": "singlet", "reacting_bonds": ["Si–C 1.86 Å, order 1.13"], "charges_e": ["Si +0.35"], "dipole_D": 1.95, "symmetry_number": 1}, "Al(CH3)2Cl": {"spin": "singlet", "reacting_bonds": ["Al–Cl 2.11 Å, order 1.14"], "charges_e": ["Al +0.58"], "dipole_D": 2.18, "symmetry_number": 2}}, "reaction_enthalpy_at_298_K_kJ_mol": {"ωB97M-V": -86.5, "PW6B95-D3(BJ)": -86.6, "PBE0-D3(BJ)": -87.1, "r²SCAN-D4": -88.0, "CCSD(T)": -87.6, "range": "1.5 kJ/mol, 2% of their mean size", "signs": "agree"}, "of_which_zero_point_kJ_mol": 4.1, "reaction_entropy_at_298_K_J_mol_K": 6.9, "ωB97M-V_reaction_free_energy_at_1_bar_kJ_mol": {"100 °C": -89.4, "200 °C": -90.4, "300 °C": -91.5, "400 °C": -92.6}, "paths": [{"whole_spin": "singlet", "tries": 128, "path": "The lowest found. A lower one may exist.", "stages": [{"saddle_between": "the reactants' complex and the products' complex, by descents on the potential, whose saddle is like this one", "imaginary_mode_cm-1": "158i", "enthalpy_over_the_free_reactants_at_298_K_kJ_mol": {"ωB97M-V": 56.6, "PW6B95-D3(BJ)": 48.4, "PBE0-D3(BJ)": 46.8, "r²SCAN-D4": 49.8, "CCSD(T)": 66.3, "range": "19.5 kJ/mol, 36% of their mean size", "signs": "agree"}, "of_which_zero_point_kJ_mol": 9.3, "entropy_at_298_K_J_mol_K": -186.8, "parting": ["Si–Cl 2.33 Å, order 0.64", "Al–C 2.14 Å, order 0.49"], "forming": ["Si–C 2.12 Å, order 0.70", "Al–Cl 2.25 Å, order 0.67"], "other_bonds_between_the_two": ["Si–Al 2.82 Å, order 0.15"], "charge_on_the_first_reactants_atoms_e": -0.1, "structure_Å": "Cl 0.00 0.00 0.00; Si 1.35 1.60 0.38; H 2.50 0.68 0.53; H 0.72 2.20 1.57; Cl 0.30 2.71 -1.38; Al 2.49 3.07 -1.74; C 3.25 1.43 -2.47; H 2.79 0.51 -2.07; H 3.11 1.41 -3.57; H 4.33 1.37 -2.28; C 2.76 3.18 0.38; H 2.37 4.20 0.50; H 3.78 3.24 -0.07; H 3.01 2.81 1.38; C 2.82 4.87 -2.38; H 3.89 5.13 -2.34; H 2.50 4.97 -3.43; H 2.27 5.63 -1.80"}]}], "rates": {"°C": [100, 200, 300, 400], "log10_rate_constant_cm3_per_molecule_and_s": {"ωB97M-V": [-24.0, -22.1, -20.8, -19.9], "PW6B95-D3(BJ)": [-22.9, -21.2, -20.1, -19.2], "PBE0-D3(BJ)": [-22.7, -21.0, -19.9, -19.1], "r²SCAN-D4": [-23.1, -21.4, -20.2, -19.3], "CCSD(T)": [-25.4, -23.2, -21.7, -20.6], "range": [2.7, 2.2, 1.8, 1.5]}, "ωB97M-V_log10_chance_per_collision": [-14.6, -12.7, -11.4, -10.5], "ωB97M-V_limited_at_300_°C_by": "a saddle", "ωB97M-V_tunnelling_factor_at_the_highest_saddle": [1.0, 1.0, 1.0, 1.0]}, "run_times": ["search over shapes, conformers and spins, with the learned potential OrbMol-v2, 4 runs (5 to 13 atoms): 13 to 28 s each on 4 vCPUs (AMD EPYC, Intel Xeon).", "ωB97X-D3(BJ) relaxations and vibrations, and single points in four functionals, in PySCF, 4 runs (5 to 13 atoms): 65 to 320 s each on 4 vCPUs (AMD EPYC).", "search for a reaction's path, with the learned potential OrbMol-v2, 2 runs (18 atoms): 385 to 521 s each on 16 vCPUs (AMD EPYC).", "ωB97X-D3(BJ) saddle search and vibrations, and single points in four functionals, in PySCF (18 atoms): 1,175 s on 8 vCPUs (AMD EPYC).", "CCSD(T) in a triple-zeta basis, and MP2 in that and a quadruple-zeta one, in PySCF (18 atoms): 3,107 s on 16 vCPUs (AMD EPYC).", "CCSD(T) in a triple-zeta basis, and MP2 in that and a quadruple-zeta one, in PySCF, 2 runs (5 to 8 atoms): 63 to 145 s each on 4 vCPUs (AMD EPYC).", "CCSD(T) in a triple-zeta basis, and MP2 in that and a quadruple-zeta one, in PySCF, 2 runs (10 to 13 atoms): 167 to 398 s each on 8 vCPUs (AMD EPYC)."]}